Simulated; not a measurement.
{"formula": "La8IrIn3", "space_group": "P6_3mc", "property": "orbital make-up of the electronic states", "method": {"name": "r²SCAN, with Löwdin's projections of the states", "program": "our DFT code", "known_error": "In our tests on 61 crystals, our DFT code and VASP agreed within 0.05 eV on a centre and 1 point on a share nine times in ten, but another choice of orbitals often changes a share by 10 to 60% of itself, and typically moves a centre by 0.1 eV, or by 0.3 for an early metal's d and 0.7 for a metal's p."}, "notes": ["Our DFT code projects the states on free atoms' orbitals, made orthogonal by Löwdin's method, and our own script averages over energy, so counts and shares are approximate.", "A shell's centre is the mean energy of the middle 80% of its filled states, over all its element's atoms, and its marks are the means around their 10% and 90% points. Its count includes its share of the bonds, so a formally empty shell has one too.", "Energies are from the Fermi level, and states are counted down to −12 eV, or −17 for La 5d, In 5s and In 5p. A shell may have gaps between its marks, so its centre is a mean and needn't be a level. Weight in a distant band can pull a mark far out, and the centre too.", "Densities of states are of both spins, and are converged to about 5%, except beside narrow peaks and in dips. Those at the Fermi level are averaged over about 0.1 eV, so beside a steep edge they take in its tail.", "The rest of the states lies in shells that aren't named, such as most elements' outer s, or in no orbital, as between the atoms. Most metals' empty p shells aren't projected on, so their neighbours' counts and shares take in part of that weight.", "The d shell of La is wide enough to take in part of the neighbours' states, so its weight in the filled states and at the Fermi level can be too high.", "The f shell of La is empty in the free atom, so its count is mixed in from other states, and its weight in the filled states and at the Fermi level depends much on the projection.", "These states are calculated without spin–orbit coupling, which would split In 5p and Ir 5d."], "values": {"filled_shells": {"La 5d": {"electrons_per_atom": 2.2, "centre_eV": -1.58, "lower_mark_eV": -4.2, "upper_mark_eV": -0.4}, "La 4f": {"electrons_per_atom": 0.1, "centre_eV": -1.31, "lower_mark_eV": -3.3, "upper_mark_eV": -0.2}, "Ir 5d": {"electrons_per_atom": 7.8, "centre_eV": -2.91, "lower_mark_eV": -3.2, "upper_mark_eV": -2.2}, "In 5s": {"electrons_per_atom": 1.2, "centre_eV": -5.38, "lower_mark_eV": -5.7, "upper_mark_eV": -4.7}, "In 5p": {"electrons_per_atom": 2.2, "centre_eV": -1.36, "lower_mark_eV": -2.2, "upper_mark_eV": -0.5}}, "states_at_the_fermi_level_per_eV_per_atom": 0.38, "mean_states_per_eV_per_atom_in_ranges_from_the_fermi_level": {"−1.5 to 0 eV": 0.9, "−0.3 to 0 eV": 0.56, "0 to 0.3 eV": 1.0, "0 to 1.5 eV": 1.51}, "shares_at_the_fermi_level_percent": {"La 5d": 64, "In 5p": 14, "La 4f": 9, "Ir 5d": 3, "In 5s": 1, "the rest": 9}, "states_at_the_fermi_level_per_eV_per_atom_of_its_element": {"La 5d": 0.36, "La 4f": 0.053, "Ir 5d": 0.13, "In 5s": 0.012, "In 5p": 0.21}}, "structure": {"cell": {"a": 11.052, "c": 7.275}, "sites": [["La", "2a", 0, 0, 0], ["La", "2b", "1/3", "2/3", 0.1207], ["La", "6c", 0.1761, 0.8239, 0.7801], ["La", "6c", 0.4647, 0.5353, 0.5111], ["Ir", "2b", "1/3", "2/3", 0.7179], ["In", "6c", 0.1641, 0.8359, 0.2551]], "relaxed_in": "r²SCAN", "starting_structure": "a guess, made by putting other elements into another crystal's structure, and relaxing or resizing it with learned potentials"}, "ground_state": {"method": "r²SCAN", "program": "our DFT code", "energy_above_hull_meV_per_atom": 0, "magnetic_order": "none"}, "notes_on_the_results": {"notes": ["Within 1.5 eV of the Fermi level the density of states, per eV and atom and averaged over about 0.1 eV, is highest (2.59) at the upper end of that range. Within 1.5 eV of the Fermi level it is lowest (0.38) at the Fermi level."]}, "run_times": {"this_property": ["Our DFT code, r²SCAN single point with density of states (24 atoms, 80 k-points, 441-point k-mesh for the density of states): 4.3 min on 16 vCPUs (Intel Xeon)."]}}